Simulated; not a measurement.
{"material": "Fm-3m TaC(100) on P-4m2 HgCdTe₂(001) [zincblende (100)]", "family": "metals on semiconductors and insulators", "design": {"substrate": "HgCdTe2", "film": "TaC", "fit": 1}, "method": "One abrupt interface between two stoichiometric slabs in vacuum, at 0 K, with the film strained to the substrate. Indices are on the axes of each space group's standard setting. Each crystal was relaxed beforehand in r²SCAN+rVV10 in VASP. The learned potential PET-MAD ranked its faces and endings, and with D3 chose the arrangement, and but for magnetic metals and some other magnets set the film's thinning and inner displacements and each slab's far face, which DFT holds as they are. r²SCAN+rVV10 in our DFT code (PAW, 480 eV, dipole correction) relaxed up to 6 Å on each side of the interface, and the same atoms of each slab alone, for up to three pairs of endings. The values are those of the pair with the highest work of separation less the cost of its two cuts, which is the potential's less what the bare slabs gain in DFT. Band edges are those of the unstrained bulk crystals in HSE06, plus any spin–orbit shift from r²SCAN in VASP, lined up by the atoms' potentials in each slab's middle, and followed to the interface along any field there.", "check_against_measurements": {"summary": "The barriers were compared with published measurements on 249 pairs, whatever face was measured and with a pair's two barriers related by its measured gap, and were 0.45 eV off for electrons and 0.53 for holes (root mean square), with the largest misses on wide gaps. Their differences between two substrates under one metal beat predicting none, though for electrons only narrowly without the gaps of over 5 eV, but those between two metals on one substrate didn't: they were 0.44 eV off against 0.38, though 70% of those measured at 0.2 eV or more had the right sign. The works were compared with those of 62 pairs, mostly from liquid drops on ceramics or glass and then raised by 28% (the median by which the solid metals' calculated surface energies exceed their liquids' measured surface tensions), and were 0.76 J/m² too high on average, most of all on nitrides, SiC and diamond, and their differences were worse than predicting none (1.04 against 0.54 J/m²). The dipole is unchecked. Where two metals' barriers were calculated to differ by 0.65 eV or more, the measured difference was typically a third of that, so a ranking of metals is the calculation's, and may not hold in real contacts. The 25 electron barriers that were calculated at 0.6 eV or less, with 1.5 eV or more for holes, were 0.5 eV too low on average. About a fifth of the library was added after this comparison: most of its magnets, ordered alloys and semimetals, every crystal of over 24 atoms, and those with Pr, Nd or a noble gas. Eleven electron barriers with those metals, seven of them Cr's, were then 0.77 eV off, or 0.43 without Cr on BN, which was 2.2 eV too low. Three more were stopped unfinished.", "properties": {"electron barrier": {"bar": "missed, with an error in a change of substrate of 0.63 eV, against a bar of 0.40 and 1.31 for predicting no change", "least_change_taken_as_resolved": "0.65 eV"}, "hole barrier": {"bar": "missed, with an error in a change of substrate of 0.80 eV, against a bar of 0.40 and 1.71 for predicting no change", "least_change_taken_as_resolved": "0.8 eV"}}, "failed": {"a barrier's change between two metals on one substrate": "an error of 0.44 eV, against a bar of 0.40 and 0.38 for predicting no change", "work of separation": "an error in a change of 1.04 J/m², against a bar of 0.45 and 0.54 for predicting no change"}}, "warnings": ["Spin–orbit coupling may close or invert HgCdTe₂'s gap, which these edges don't allow for, so they may be out by a few tenths of an eV.", "Under this face, HgCdTe₂'s ordered cell has planes with unlike shares of Hg and Cd, where a random alloy's are alike. So its bare levels and the values belong to this ordering and ending, and needn't be the alloy's.", "HgCdTe₂ is a small ordered cell, which stands for a crystal whose mixed atoms are usually disordered. Its gap and band edges may differ from a random one's by a few tenths of an eV.", "Nothing tests how far the two crystals would react in time, or whether this interface could be grown. Other faces, endings or oxygen contents can give very different values."], "caution": "Some of these results are doubtful; see the notes after them.", "substrate": {"formula": "HgCdTe2", "space_group": "P-4m2", "lattice_lengths_A": [4.609, 4.609, 6.555], "face": "(001)", "cells_in_the_ending": 2, "outer_planes_before_relaxing": "Hg, Te₂ at 1.6 Å", "on_the_relaxed_bare_face": "each element's outermost atom lies at a depth of 0.0 Å for Hg, 0.1 Å for Te and 1.8 Å for Cd", "hse06_gap_eV": 0.43, "r2scan_rvv10_gap_without_spin_orbit_coupling_eV": 0.29, "spin_orbit_coupling_included": true, "bare_ionisation_energy_eV": 5.08, "bare_electron_affinity_eV": 4.65}, "film": {"formula": "TaC", "space_group": "Fm-3m", "lattice_lengths_A": [4.455, 4.455, 4.455], "face": "(100)", "cells_in_the_ending": 1, "outer_planes_before_relaxing": "TaC, TaC at 2.2 Å", "on_the_relaxed_bare_face": "each element's outermost atom lies at a depth of 0.0 Å for C and 0.2 Å for Ta", "note": "The lattice lengths are the unstrained crystal's, and the bare levels the strained film's.", "bare_work_function_eV": 3.8}, "fit": "4 cells of TaC(100) on 2 of HgCdTe₂(001), with [01-1] along [110], in 42.5 Å² and 80 atoms; the film is strained by +3.5% and +3.5% in the plane and −0.9% along its normal", "values": {"electron_barrier_eV": 0.02, "hole_barrier_eV": 0.41, "work_of_separation_J_per_m2": 0.78, "shortest_distance_across_A": 2.91, "interface_dipole_eV": -0.87}, "standard_errors": {"electron_barrier_eV": 0.2, "hole_barrier_eV": 0.2, "interface_dipole_eV": 0.2}, "definitions": {"electron_barrier_eV": "The substrate's conduction edge less the Fermi level.", "hole_barrier_eV": "The Fermi level less the substrate's valence edge.", "work_of_separation_J_per_m2": "The energy to part the interface into two relaxed slabs, with the film still strained.", "shortest_distance_across_A": "The shortest distance between an atom of the substrate and one of the film.", "interface_dipole_eV": "How far joining raises the film's levels against the substrate's, from where a common vacuum level puts them.", "standard_errors": "Rough allowances for tied endings, a field in a slab, charge in r²SCAN's bands or a semimetal's gap on the k-mesh. They aren't statistical, and leave out the method's own error."}, "search": ["the learned potential PET-MAD, with D3's dispersion, relaxed 32 placings, and has a work of separation of 0.68 J/m² for this one", "HgCdTe₂(001) is made neutral by a partly filled outer plane, and ends, before relaxing and in 2 cells of its face, in Hg, Te₂ at 1.6 Å", "TaC ends, before relaxing and in one cell of its face, in TaC, TaC at 2.2 Å", "HgCdTe₂'s indices are on its ordered cell's axes, and its (001) is the (100) face of its parent zincblende"], "other_endings": [], "bonding": "shortest distance across 2.91 Å (C–Hg, the film's atom first); contacts within 1.17 times their covalent radii and 0.7 Å of both atoms' shortest: Ta–Hg 2.4 per nm² at 2.92 Å, Ta–Te 4.7 per nm² at 3.00 Å", "structure": {"cell_A": [[4.609, 4.609, 0.0], [-4.609, 4.609, 0.0], [0.0, 0.0, 50.4]], "symbols": "Hg Te Te Cd Cd Te Te Hg Hg Te Te Cd Cd Te Te Hg Hg Te Te Cd Cd Te Te Hg Hg Te Te Cd Cd Te Te Hg Ta C Ta C Ta C Ta C Ta C Ta C Ta C Ta C Ta C Ta C Ta C Ta C Ta C Ta C Ta C Ta C Ta C Ta C Ta C Ta C Ta C Ta C Ta C Ta C", "substrate_atoms": 32, "positions_from_the_learned_potential_A": [[0.0, 0.0, 6.65], [0.0, 6.58, 6.76], [-0.0, 2.63, 6.77], [-2.3, 6.91, 8.46], [2.3, 6.9, 8.46], [2.32, 4.6, 10.09], [-2.32, 4.6, 10.09], [0.0, 0.0, 11.74], [0.0, 4.61, 11.74], [-0.0, 6.91, 13.38], [0.0, 2.3, 13.38], [-2.3, 6.91, 15.02], [2.3, 6.91, 15.02], [2.3, 4.61, 16.65], [-2.3, 4.61, 16.65], [0.0, 0.0, 18.29], [0.0, 4.61, 18.29], [-0.0, 6.91, 19.94], [0.0, 2.3, 19.94], [-2.3, 6.91, 21.57], [2.3, 6.91, 21.57], [2.3, 4.61, 23.2], [-2.3, 4.61, 23.2], [0.0, 0.0, 24.85], [0.0, 4.61, 24.85], [-0.0, 6.9, 26.49], [0.0, 2.31, 26.52], [-2.25, 6.83, 28.15], [2.25, 6.83, 28.15], [2.65, 4.59, 29.79], [-2.65, 4.59, 29.79], [-0.0, 3.38, 30.02], [-0.01, 0.14, 43.55], [-0.01, 2.44, 43.75], [2.3, 4.74, 41.44], [-0.01, 0.14, 41.51], [-0.01, 0.14, 39.28], [-0.01, 7.05, 39.28], [2.31, 4.73, 37.06], [-0.01, 0.14, 37.1], [-0.01, 0.18, 34.92], [2.29, 4.74, 34.85], [2.28, 4.79, 32.72], [-0.0, 0.14, 32.67], [2.3, 2.44, 43.55], [2.3, 4.74, 43.75], [-0.01, 2.44, 41.44], [2.29, 2.44, 41.51], [2.29, 2.44, 39.28], [-2.31, 4.74, 39.28], [-0.02, 2.44, 37.07], [2.3, 2.43, 37.09], [2.26, 2.43, 34.91], [-0.01, 2.44, 34.86], [0.02, 2.4, 32.77], [2.31, 2.43, 32.64], [-2.31, 2.44, 43.55], [-2.31, 4.74, 43.75], [-0.01, 7.05, 41.44], [-2.31, 2.44, 41.51], [-2.31, 2.44, 39.28], [2.29, 4.74, 39.28], [0.0, 7.07, 37.07], [-2.32, 2.43, 37.09], [-2.27, 2.44, 34.9], [-0.01, 7.05, 34.87], [-0.02, 7.07, 32.84], [-2.32, 2.43, 32.64], [-0.01, 4.75, 43.55], [-0.01, 7.05, 43.75], [-2.31, 4.74, 41.44], [-0.01, 4.74, 41.51], [-0.01, 4.74, 39.28], [-0.01, 2.44, 39.28], [-2.31, 4.73, 37.06], [-0.01, 4.75, 37.09], [-0.01, 4.7, 34.91], [-2.31, 4.74, 34.85], [-2.29, 4.74, 32.72], [-0.0, 4.78, 32.64]], "relaxed_positions_A": [[0.0, 0.0, 6.65], [0.0, 6.58, 6.76], [-0.0, 2.63, 6.77], [-2.3, 6.91, 8.46], [2.3, 6.9, 8.46], [2.32, 4.6, 10.09], [-2.32, 4.6, 10.09], [0.0, 0.0, 11.74], [0.0, 4.61, 11.74], [0.0, 6.91, 13.38], [0.0, 2.3, 13.38], [-2.3, 6.91, 15.02], [2.3, 6.91, 15.02], [2.3, 4.61, 16.65], [-2.3, 4.61, 16.65], [0.0, 0.0, 18.29], [0.0, 4.61, 18.29], [0.0, 6.91, 19.94], [0.0, 2.3, 19.94], [-2.3, 6.91, 21.57], [2.3, 6.91, 21.57], [2.3, 4.61, 23.2], [-2.3, 4.61, 23.2], [0.0, 0.0, 24.85], [0.0, 4.61, 24.85], [-0.0, 6.9, 26.47], [0.0, 2.32, 26.49], [-2.26, 6.91, 28.15], [2.26, 6.91, 28.14], [2.66, 4.65, 29.75], [-2.68, 4.64, 29.75], [-0.01, 3.52, 30.05], [-0.0, 0.1, 43.55], [-0.0, 2.4, 43.76], [2.3, 4.71, 41.45], [-0.01, 0.1, 41.52], [-0.0, 0.1, 39.29], [-0.0, 7.01, 39.29], [2.29, 4.72, 37.05], [-0.0, 0.08, 37.1], [-0.0, 0.22, 34.9], [2.3, 4.7, 34.86], [2.36, 4.73, 32.73], [-0.0, 0.08, 32.69], [2.3, 2.4, 43.55], [2.3, 4.71, 43.76], [-0.0, 2.4, 41.45], [2.3, 2.4, 41.52], [2.3, 2.4, 39.29], [-2.31, 4.71, 39.29], [0.01, 2.39, 37.06], [2.32, 2.4, 37.09], [2.2, 2.4, 34.89], [-0.0, 2.41, 34.85], [0.01, 2.42, 32.75], [2.33, 2.4, 32.67], [-2.31, 2.4, 43.55], [-2.31, 4.71, 43.76], [-0.0, 7.01, 41.45], [-2.31, 2.4, 41.52], [-2.31, 2.4, 39.29], [2.3, 4.71, 39.29], [-0.02, 7.03, 37.04], [-2.33, 2.4, 37.09], [-2.2, 2.4, 34.89], [-0.01, 7.0, 34.86], [-0.01, 6.97, 32.83], [-2.33, 2.4, 32.67], [-0.0, 4.71, 43.55], [-0.0, 7.01, 43.76], [-2.31, 4.71, 41.45], [-0.01, 4.71, 41.52], [-0.0, 4.71, 39.29], [-0.0, 2.4, 39.29], [-2.29, 4.69, 37.05], [-0.0, 4.73, 37.09], [-0.0, 4.59, 34.89], [-2.31, 4.7, 34.86], [-2.37, 4.7, 32.73], [-0.0, 4.75, 32.69]], "largest_force_eV_per_A": 0.074}, "notes_on_the_results": {"known_limit": "Against measurements of liquid metals on crystals with a gap, this method's works of separation did worse than predicting no change. They are those of ideal, clean faces, and can be many times the measured ones, above all on diamond, SiC and nitrides. ", "warnings": ["HgCdTe₂'s bare levels, and so the dipole, are those of its partly filled plane, and may be far from a real surface's. So may the line-up, where the crystals hardly bond.", "The Fermi level has reached r²SCAN's own conduction band, whose carriers hold it back, so the barriers are less sure. The edges are read just behind the relaxed atoms.", "The joined cell has rearranged, moving an atom of Hg in HgCdTe₂ by 1.7 Å, and another search could end elsewhere.", "Alone, the slab of HgCdTe₂ has rearranged, moving an atom of Hg by 1.5 Å. Its bare levels are that slab's, and the work is measured against it."]}, "run_times": ["structure search with the learned potential PET-MAD and D3 (80 atoms): 151 s on 16 vCPUs (AMD EPYC).", "r²SCAN+rVV10 potentials and edges of a bulk crystal in our DFT code (4 atoms): 4 s on 16 vCPUs (AMD EPYC).", "HSE06 band edges of a bulk crystal in our DFT code (4 atoms): 8 s on 16 vCPUs (AMD EPYC).", "r²SCAN+rVV10 relaxation of a slab in our DFT code, 3 runs (32 to 80 atoms): 49 to 1,229 s each on 16 vCPUs (Intel Xeon).", "r²SCAN+rVV10 single point of a slab in our DFT code, 3 runs (32 to 80 atoms): 26 to 444 s each on 16 vCPUs (Intel Xeon)."]}